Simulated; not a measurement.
{"reaction": "MoH2(EtCp)2 + AlH3 → MoH3(EtCp) + AlH2(EtCp)", "what": "Exchange of ligands in the gas: EtCp on Mo changes places with H on the Al of AlH3.", "abbreviations": {"EtCp": "ethylcyclopentadienyl, C7H9"}, "about": "One reaction of two uncharged molecules in the gas. The first is a precursor for atomic layer or chemical vapour deposition, a fragment of one or the product of its earlier exchanges, and the other a co-reactant, etchant, by-product or radical that it may meet. Such reactions run where doses overlap, and are only analogues of those on a surface. The reaction was listed by rule, so the same pair may react faster in another way, and its molecules may never have been made. Each is taken as a monomer, though some, such as BH3 and many of Al's, dimerise. Formulas show which atoms are joined, and no multiple bonds.", "method": {"program": "PySCF 2.15.1, in Gaussian basis sets with density fitting. Elements beyond Kr have scalar-relativistic core potentials, and lighter ones no relativity.", "search": "The learned potential OrbMol-v2 searched each molecule's shapes, conformers and spins. It sought the path from random guesses with the bonds half made, and by drawing the free molecules together, and followed each saddle down on both sides. Isomers of one complex are taken to interconvert freely.", "structures": "The lowest few forms of each molecule and the lowest path's saddles were relaxed in ωB97X-D3(BJ), in def2-TZVP with def2-SVP on C and H. So were that path's intermediates, and the reactants' complex and the deepest one where the potential binds them by over 34 kJ/mol, in one whole spin. That functional also gave the harmonic vibrations (by finite differences), the dipoles, the Mayer bond orders and the Hirshfeld charges, whose free atoms are spherical, spin-restricted Hartree–Fock ones.", "energies": "Single points on those structures in def2-TZVPD, with no counterpoise correction. ωB97M-V is the main method, and each molecule has the spin that is lowest in it. Open shells are unrestricted, and so is a singlet saddle, pair's complex or molecule with a partly filled d shell, where ωB97X-D3(BJ) finds that lower. Those states were tested for stability only in that functional, from which the others start. The d⁰ molecules of Cr, Ru and Os were tested too, unless a doubt says otherwise, but are taken as open shells only where all four functionals prefer that by 8 kJ/mol or more, since exact exchange favours it. Other singlet molecules are restricted and untested. r²SCAN has no exact exchange, and usually puts barriers too low. Spin–orbit coupling is left out, but for the levels of free O, OH and halogen atoms, which are from separate first-order PBE0 runs in our DFT code.", "thermal_terms": "Ideal gases at 1 bar, of rigid rotors with unscaled harmonic vibrations, each in one conformer. The entropy of modes under about 100 cm⁻¹ is damped by Grimme's formula. All the methods share these terms.", "rates": "Transition-state theory from the free reactants over each saddle, with Eckart's tunnelling. That is in series with their meeting, as hard spheres 5 Å across, and with the products' parting, by detailed balance with such a meeting (or for a single product, with its falling apart at kT/h). They're forward rates, in the limit of high pressure, with any complex in a steady state. An error of 10 kJ/mol changes one eightfold at 300 °C. The shared entropies' error can be tenfold too, and isn't in the spread."}, "known_errors": ["Against measurements on small molecules, ωB97M-V missed three of our five marks. Its reaction enthalpies are off by 7 kJ/mol on average (8%) in 27 cases with no transition metal, which passed, and by 20 (24%) in 14 with one, which missed. Its 16 rates of abstraction are off threefold on average, which passed. Its 12 other rates are off twentyfold, and their changes between like cases by 106%, which missed. The worst are its only two of transition metals: Ti(NMe2)4 with NH3 is ten million times too slow, for no known reason, and Fe(CO)4 with H2, which changes spin, 20,000 times too fast. Its 20 activation energies are off by 7 kJ/mol (42%), which missed. In that order CCSD(T), which lacks that Ti case, is off by 6%, 16%, elevenfold, eightfold and 21%. Four more cases have no calculated rate. Nearly all the rates are of silanes and germanes, and none is of Mo, W, Ru, Rh or Ir, nor of an exchange between centres, a silylation, an addition to an oxo or a transfer of O.", "In 47 random cases with a rate, most of them small, a separate search from other random starts gave one over ten times higher in 1 (2%), by 300,000 times, and over ten times lower in 2.", "DFT refines only the potential's lowest saddle for a stage, unless that fails. "], "molecules": {"MoH2(EtCp)2": {"spin": "singlet", "reacting_bonds": ["Mo–C 2.22 Å, order 0.54; summed over that group's 5 donor atoms, 2.37"], "charges_e": ["Mo +0.35"], "dipole_D": 0.99, "symmetry_number": 1}, "AlH3": {"spin": "singlet", "reacting_bonds": ["Al–H 1.59 Å, order 0.95"], "charges_e": ["Al +0.49"], "dipole_D": 0.0, "symmetry_number": 6}, "MoH3(EtCp)": {"spin": "triplet", "other_spins_over_it_kJ_mol": {"singlet": {"ωB97M-V": 8.4, "PW6B95-D3(BJ)": -0.6, "PBE0-D3(BJ)": 13.0, "r²SCAN-D4": 14.6}}, "reacting_bonds": ["Mo–H 1.71 Å, order 0.88"], "charges_e": ["Mo +0.39"], "dipole_D": 3.66, "symmetry_number": 1}, "AlH2(EtCp)": {"spin": "singlet", "reacting_bonds": ["Al–C 2.22 Å, order 0.47; summed over that group's 5 donor atoms, 1.87"], "charges_e": ["Al +0.39"], "dipole_D": 2.02, "symmetry_number": 1}}, "reaction_enthalpy_at_298_K_kJ_mol": {"ωB97M-V": 233.8, "PW6B95-D3(BJ)": 241.6, "PBE0-D3(BJ)": 231.2, "r²SCAN-D4": 222.2, "range": "19.4 kJ/mol, 8% of their mean size", "signs": "agree"}, "of_which_zero_point_kJ_mol": -8.6, "reaction_entropy_at_298_K_J_mol_K": 88.3, "ωB97M-V_reaction_free_energy_at_1_bar_kJ_mol": {"100 °C": 200.5, "200 °C": 191.0, "300 °C": 181.4, "400 °C": 171.5}, "paths": [{"whole_spin": "singlet", "tries": 124, "path": "The lowest found. A lower one may exist.", "stages": [{"saddle_between": "the reactants' complex and an intermediate with both the old and the new bonds, by descents on the potential, whose saddle is like this one", "imaginary_mode_cm-1": "378i", "enthalpy_over_the_free_reactants_at_298_K_kJ_mol": {"ωB97M-V": 85.8, "PW6B95-D3(BJ)": 72.1, "PBE0-D3(BJ)": 71.2, "r²SCAN-D4": 67.5, "range": "18.3 kJ/mol, 25% of their mean size", "signs": "agree"}, "of_which_zero_point_kJ_mol": 6.0, "entropy_at_298_K_J_mol_K": -159.8, "parting": ["Mo–C 2.19 Å, order 0.55; summed over that group's 5 donor atoms, 1.97", "Al–H 1.61 Å, order 0.74"], "forming": ["Mo–H 2.29 Å, order 0.20", "Al–C 2.30 Å, order 0.37; summed over that group's 5 donor atoms, 0.48"], "other_bonds_between_the_two": ["Mo–Al 3.07 Å, order 0.22"], "charge_on_the_first_reactants_atoms_e": 0.25, "structure_Å": "Mo 0.00 0.00 0.00; C 0.48 -0.25 3.90; H -0.18 0.56 4.22; H -0.14 -0.99 3.38; H 0.91 -0.71 4.80; C 1.59 0.26 2.98; H 2.25 -0.57 2.68; H 2.24 0.97 3.55; C 1.12 0.97 1.74; C 0.20 2.13 1.76; H -0.18 2.60 2.67; C 0.26 2.73 0.50; H -0.34 3.57 0.16; C 1.18 1.99 -0.31; H 1.46 2.28 -1.33; C 1.86 1.03 0.51; H 2.81 0.53 0.29; C 2.49 -3.09 -0.44; H 2.94 -4.03 -0.07; H 2.74 -2.28 0.26; H 2.96 -2.86 -1.41; C 0.97 -3.24 -0.57; H 0.53 -3.56 0.39; H 0.75 -4.05 -1.30; C 0.26 -2.01 -1.05; C 0.79 -0.96 -1.86; H 1.83 -0.86 -2.18; C -0.29 -0.11 -2.24; H -0.22 0.79 -2.86; C -1.50 -0.64 -1.69; H -2.49 -0.20 -1.78; C -1.16 -1.79 -0.94; H -1.85 -2.42 -0.39; H -0.86 -0.74 1.24; H 0.93 -1.12 0.74; Al -2.05 1.73 1.49; H -2.00 1.12 0.01; H -2.49 3.26 1.45; H -2.54 0.87 2.74"}, {"saddle_between": "an intermediate with both the old and the new bonds and the products' complex, by descents in DFT", "imaginary_mode_cm-1": "137i", "enthalpy_over_the_free_reactants_at_298_K_kJ_mol": {"ωB97M-V": 20.7, "PW6B95-D3(BJ)": 10.2, "PBE0-D3(BJ)": -0.3, "r²SCAN-D4": 0.8, "range": "21.0 kJ/mol, of values near zero", "signs": "too near zero to tell"}, "of_which_zero_point_kJ_mol": 10.1, "entropy_at_298_K_J_mol_K": -172.6, "parting": ["Mo–C 2.24 Å, order 0.55; summed over that group's 5 donor atoms, 2.38", "Al–H 1.91 Å, order 0.25"], "forming": ["Mo–H 1.69 Å, order 0.65", "Al–C 1.97 Å, order 0.89; summed over that group's 5 donor atoms, 0.97"], "other_bonds_between_the_two": ["Mo–Al 2.93 Å, order 0.29", "H–Al 2.14 Å, order 0.17"], "charge_on_the_first_reactants_atoms_e": 0.17, "structure_Å": "Mo 0.00 0.00 0.00; C -4.00 0.63 -0.18; H -5.03 0.28 -0.02; H -4.05 1.66 -0.56; H -3.48 0.65 0.79; C -3.27 -0.28 -1.17; H -3.80 -0.27 -2.14; H -3.30 -1.33 -0.81; C -1.84 0.09 -1.44; C -0.85 -0.76 -2.01; H -0.99 -1.82 -2.24; C 0.31 0.02 -2.29; H 1.24 -0.35 -2.74; C 0.06 1.35 -1.89; H 0.75 2.19 -1.97; C -1.25 1.40 -1.33; H -1.74 2.28 -0.94; C -0.01 -2.03 4.29; H -0.72 -2.08 5.12; H 0.93 -1.61 4.68; H 0.20 -3.05 3.94; C -0.55 -1.15 3.15; H -1.52 -1.55 2.80; H -0.74 -0.14 3.53; C 0.40 -1.09 1.99; C 1.81 -0.50 2.12; H 2.49 -1.05 2.80; C 2.16 -0.66 0.64; H 3.05 -0.22 0.18; C 1.46 -1.74 0.06; H 1.67 -2.22 -0.89; C 0.34 -2.02 0.90; H -0.41 -2.80 0.74; H -1.44 -0.27 0.76; H -0.53 1.03 1.24; Al 1.36 1.42 2.17; H 0.35 1.99 3.28; H 1.05 1.29 0.29; H 2.47 2.46 1.67"}], "lowest_complexes_found": [{"what": "the reactants' complex", "enthalpy_over_the_free_reactants_at_298_K_kJ_mol": {"ωB97M-V": -100.3, "PW6B95-D3(BJ)": -111.3, "PBE0-D3(BJ)": -111.1, "r²SCAN-D4": -104.9, "range": "11.0 kJ/mol, 10% of their mean size", "signs": "agree"}, "entropy_at_298_K_J_mol_K": -156.7, "parting": ["Mo–C 2.25 Å, order 0.60; summed over that group's 5 donor atoms, 2.46", "Al–H 1.61 Å, order 0.90"], "forming": ["Mo–H 3.62 Å, order 0.00", "Al–C 3.03 Å, order 0.05"], "other_bonds_between_the_two": ["Mo–Al 2.88 Å, order 0.41", "H–Al 1.95 Å, order 0.19", "H–Al 2.11 Å, order 0.14"], "charge_on_the_first_reactants_atoms_e": 0.41}, {"what": "an intermediate with both the old and the new bonds", "enthalpy_over_the_free_reactants_at_298_K_kJ_mol": {"ωB97M-V": 10.2, "PW6B95-D3(BJ)": 5.8, "PBE0-D3(BJ)": -8.3, "r²SCAN-D4": -8.2, "range": "18.5 kJ/mol, 228% of their mean size", "signs": "differ"}, "entropy_at_298_K_J_mol_K": -167.5, "parting": ["Mo–C 2.24 Å, order 0.57; summed over that group's 5 donor atoms, 2.46", "Al–H 1.76 Å, order 0.33"], "forming": ["Mo–H 1.73 Å, order 0.62", "Al–C 1.96 Å, order 0.90; summed over that group's 5 donor atoms, 0.99"], "other_bonds_between_the_two": ["Mo–Al 3.05 Å, order 0.27"], "charge_on_the_first_reactants_atoms_e": 0.2}]}, {"whole_spin": "triplet", "tries": 272, "path": "The lowest found. A lower one may exist.", "stages": [{"imaginary_mode_cm-1": "138i", "enthalpy_over_the_free_reactants_at_298_K_kJ_mol": {"ωB97M-V": 94.5, "PW6B95-D3(BJ)": 91.4, "PBE0-D3(BJ)": 81.1, "r²SCAN-D4": 72.9, "range": "21.6 kJ/mol, 25% of their mean size", "signs": "agree"}, "of_which_zero_point_kJ_mol": 3.6, "entropy_at_298_K_J_mol_K": -139.3, "parting": ["Mo–C 2.25 Å, order 0.71; summed over that group's 5 donor atoms, 1.06", "Al–H 1.75 Å, order 0.42"], "forming": ["Mo–H 1.78 Å, order 0.53", "Al–C 3.02 Å, order 0.10; summed over that group's 5 donor atoms, 0.18"], "other_bonds_between_the_two": ["Mo–Al 2.70 Å, order 0.48", "H–Al 1.77 Å, order 0.44"], "charge_on_the_first_reactants_atoms_e": 0.13, "spin_on_them": 1.93, "structure_Å": "Mo 0.00 0.00 0.00; C 3.12 1.13 2.63; H 3.26 0.53 1.72; H 3.54 2.13 2.45; H 3.70 0.65 3.44; C 1.64 1.21 3.01; H 1.52 1.74 3.97; H 1.26 0.19 3.20; C 0.78 1.91 1.98; C -0.29 2.76 2.25; H -0.71 2.95 3.24; C -0.71 3.39 1.02; H -1.53 4.10 0.92; C 0.09 2.92 0.00; H 0.03 3.22 -1.05; C 1.02 1.93 0.54; H 2.04 1.83 0.14; C 3.37 0.46 -2.12; H 4.15 1.16 -2.43; H 3.65 -0.54 -2.51; H 3.39 0.40 -1.02; C 2.01 0.90 -2.63; H 2.01 0.91 -3.74; H 1.80 1.94 -2.33; C 0.86 0.03 -2.18; C -0.52 0.37 -2.23; H -0.93 1.33 -2.56; C -1.28 -0.75 -1.78; H -2.37 -0.79 -1.68; C -0.37 -1.79 -1.45; H -0.63 -2.77 -1.06; C 0.95 -1.31 -1.69; H 1.86 -1.88 -1.54; H -0.33 -1.00 1.44; H 1.39 -0.67 0.68; Al -1.58 0.02 2.18; H -1.12 0.23 3.68; H -1.45 0.82 0.63; H -3.06 -0.53 1.98"}]}], "rates": {"whole_spin": "triplet", "°C": [100, 200, 300, 400], "log10_rate_constant_cm3_per_molecule_and_s": {"ωB97M-V": [-37.7, -30.6, -26.0, -22.8], "PW6B95-D3(BJ)": [-38.8, -31.5, -26.7, -23.4], "PBE0-D3(BJ)": [-37.3, -30.3, -25.8, -22.6], "r²SCAN-D4": [-36.0, -29.3, -25.0, -21.9], "range": [2.8, 2.2, 1.7, 1.5]}, "ωB97M-V_log10_chance_per_collision": [-28.3, -21.3, -16.7, -13.5], "ωB97M-V_limited_at_300_°C_by": "the products' parting, so this is only a ceiling, and the need to line up can make the real rate far lower", "ωB97M-V_tunnelling_factor_at_the_highest_saddle": [1.0, 1.0, 1.0, 1.0]}, "doubts": ["Some of these results are doubtful; see the notes after them."], "notes_on_the_results": {"doubts": ["The rate is the triplet path's, which the reactants in their lowest spins can reach only by a change of spin. That crossing wasn't calculated, and can make it far slower."]}, "run_times": ["search over shapes, conformers and spins, with the learned potential OrbMol-v2 (35 atoms): 283 s on 16 vCPUs (Intel Xeon).", "ωB97X-D3(BJ) relaxations and vibrations, and single points in four functionals, in PySCF, 2 runs (20 to 35 atoms): 2,623 to 4,807 s each on 16 vCPUs (AMD EPYC).", "search over shapes, conformers and spins, with the learned potential OrbMol-v2, 3 runs (4 to 20 atoms): 13 to 143 s each on 4 vCPUs (AMD EPYC, Intel Xeon).", "ωB97X-D3(BJ) relaxations and vibrations, and single points in four functionals, in PySCF (4 atoms): 15 s on 4 vCPUs (AMD EPYC).", "ωB97X-D3(BJ) relaxations and vibrations, and single points in four functionals, in PySCF (19 atoms): 908 s on 8 vCPUs (AMD EPYC).", "search for a reaction's path, with the learned potential OrbMol-v2, 3 runs (39 atoms): 2,204 to 3,297 s each on 16 vCPUs (AMD EPYC, Intel Xeon).", "ωB97X-D3(BJ) saddle search and vibrations, and single points in four functionals, in PySCF, 3 runs (39 atoms): 7,108 to 21,395 s each on 16 vCPUs (AMD EPYC, Intel Xeon).", "ωB97X-D3(BJ) relaxation of a complex, its vibrations, and single points in four functionals, in PySCF, 2 runs (39 atoms): 10,161 to 10,430 s each on 16 vCPUs (AMD EPYC, Intel Xeon)."]}